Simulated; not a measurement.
{"formula": "Zr5Ge3Si", "space_group": "P6_3/mcm", "property": "Bader charges", "method": {"name": "r²SCAN, with Bader's analysis of the density", "program": "our DFT code", "known_error": "In our tests on over 100 crystals, our DFT code's and VASP's mean charges of an element differed by 0.01 e in the median, and by about 0.3 e at most, in perchlorates, where our DFT code's match a calculation with all the electrons."}, "notes": ["Sites are numbered by element in the order of the structure's list, and are given only where an element's atoms differ by 0.05 e or more.", "A Bader charge is not an oxidation state: in a salt it's usually smaller, and in an alloy it also counts how the atoms share the space.", "Our own script averages the atoms' charges, and gives any maximum of the density on a bond between two like atoms of a non-metal or metalloid to those atoms.", "Electrons between the atoms, as in an electride, count as an atom's unless the density has a maximum there."], "values": {"mean_charges_e": {"Zr": 1.24, "Ge": -1.63, "Si": -1.31}, "charges_of_unlike_sites_e": {"Zr1": 1.04, "Zr2": 1.38}, "mean_basin_volumes_Å3": {"Zr": 15.5, "Ge": 24.2, "Si": 19.8}}, "structure": {"cell": {"a": 8.303, "c": 5.692}, "sites": [["Zr", "4d", "1/3", "2/3", 0], ["Zr", "6g", 0.2677, 0, 0.25], ["Ge", "6g", 0.6079, 0, 0.25], ["Si", "2b", 0, 0, 0]], "relaxed_in": "r²SCAN", "starting_structure": "a guess, made by putting other elements into another crystal's structure, and relaxing or resizing it with learned potentials"}, "ground_state": {"method": "r²SCAN", "program": "our DFT code", "energy_above_hull_meV_per_atom": 41, "magnetic_order": "none"}, "run_times": {"this_property": ["Our DFT code, r²SCAN single point with Bader charges (18 atoms, 324 k-points): 94 s on 4 vCPUs (Intel Xeon)."]}}